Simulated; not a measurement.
{"formula": "Ca4Pd3Ag", "space_group": "Pmm2", "property": "plasma frequency and Fermi velocity", "method": {"name": "r²SCAN", "program": "The DFT code and BoltzTraP2 26.3.1", "known_error": "In our tests on 28 metals, its plasma frequencies missed the measured ones by 13% in the median and were mostly too high, most of all in the magnets Fe and FeSn, at 1.7 and 2.6 times the measured."}, "notes": ["BoltzTraP2 interpolated the bands from 1265 irreducible k-points. The sums over the Fermi surface are at 300 K, without spin–orbit coupling. The plasma frequency is Drude's, unscreened. All electrons are taken to have one mean free path λ, which isn't calculated. Correlations that make electrons heavier are left out."], "values": {"plasma_frequency_eV": 3.96, "rms_fermi_velocity_1e5_m_per_s": 6.53, "resistivity_times_mean_free_path_1e-16_ohm_m2": 21.9, "lowest_plasma_frequency_eV": 3.52, "highest_plasma_frequency_eV": 4.69, "resistivity_times_mean_free_path_along_best_axis_1e-16_ohm_m2": 17.0, "resistivity_times_mean_free_path_along_worst_axis_1e-16_ohm_m2": 25.9}, "structure": {"cell": {"a": 3.972, "b": 4.441, "c": 10.898}, "sites": [["Ca", "1a", 0, 0, 0], ["Ca", "1b", 0, 0.5, 0.2941], ["Ca", "1c", 0.5, 0, 0.5074], ["Ca", "1d", 0.5, 0.5, 0.7749], ["Pd", "1a", 0, 0, 0.7216], ["Pd", "1b", 0, 0.5, 0.5675], ["Pd", "1c", 0.5, 0, 0.2208], ["Ag", "1d", 0.5, 0.5, 0.0712]], "relaxed_in": "r²SCAN", "starting_structure": "a guess, made by putting other elements into a known structure and scaling its cell"}, "ground_state": {"method": "r²SCAN", "program": "dft", "energy_above_hull_meV_per_atom": 6, "magnetic_order": "none"}, "notes_on_the_results": {"notes": ["The plasma frequency is 4.69 eV along b, 3.56 along c and 3.52 along a, with a root mean square of 3.96. On their own k-mesh, these sums have 0.34 states per eV and atom at the Fermi level.", "The resistivity times λ is 17.0 × 10⁻¹⁶ Ω m² along b, 25.1 along a and 25.9 along c, with a harmonic mean of 21.9."]}, "run_times": {"this_property": ["r²SCAN single point with band energies (8 atoms, 240 k-points, bands at 80 k-points): 42 s on 4 vCPUs (Intel Xeon).", "r²SCAN single point with band energies, 6 runs (8 atoms, 240 k-points): from 12 s (bands at 320 k-points) to 34 s (bands at 1,265 k-points) on 16 vCPUs, summing to 2.1 min.", "BoltzTraP2, band interpolation and Boltzmann transport, 4 runs (8 atoms): from 3 s (3 bands, 195 irreducible k-points) to 10 s (4 bands, 1,265 irreducible k-points) on 4 vCPUs (AMD EPYC), summing to 25 s.", "Together these used 38 vCPU-minutes."]}}